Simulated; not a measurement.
{"series": "Wet etching by OH⁻, with 1 further water molecule: Si–NHSiH₃, with OH or F on the centre", "what_changes": "the number of F groups on the centre", "about": "These values are gathered from the members' own records, and the series may have further members that aren't given here. A pair of members is compared in the methods that have both. The methods disagree on it if two put it in opposite orders, each by more than any stated margin, and it's otherwise too close to tell if one is within that margin. Signs are counted likewise. A percentage is null where the mean size is within the margin. Agreement between methods doesn't show that they're right.", "quantities": [{"quantity": "the free-energy barrier at 25 °C, in kJ/mol, as the largest rise from the separate reactants, their complex or an intermediate", "methods_and_checks": ["Each cluster is a free molecule, whose name gives the bond that breaks after a dash, or as atoms 1 and 2 of its SMILES, and one step's rate isn't a film's etch rate. The functionals' values are def2-TZVPD single points by PySCF 2.15.1, in SMD water unless another continuum is named, on B3LYP-D4's structures, which a learned potential proposed, and with B3LYP-D4's vibrations. Any CCSD(T) is Psi4 1.11's DLPNO, with MP2's correction to the basis limit and ωB97M-V's solvation. The separate reactants are the cluster alone, and the etchant with its waters, each at 1 mol/L but for water, which is pure. Every method's barrier is along the path whose top is the lowest found by ωB97M-V, though it may start from a minimum beside that path, and every method's highest free energy is on that same path, which needn't be the lowest by the other methods. These calculations missed their check against measurements. ωB97M-V's barriers are 13 kJ/mol (17%) off on average for molecules in water, and order 49 of 53 clearly different pairs rightly, but its differences are about as far off as the measured ones are large. Against films' etch rates it's 27 kJ/mol (30%) off for Si, Ge and their compounds, and 44 (54%) too low for metals' oxides. It orders only 24 of 35 clear pairs of films rightly, and wrongly makes nitride faster than silica in dilute HF, and Ge slower than Si in H₂O₂.", "The continuum alone hydrates a small ion too weakly, so with few waters the separate reactants lie too high, by tens of kJ/mol where there are none, and the levels above them are too low. The barrier can still be much higher, with so little water to carry a proton or hydrate the group that leaves.", "Water's own path also runs in such a bath, so a barrier above water's doesn't mean that this etchant slows the step."], "members": [{"member": "Si(OH)₃–NHSiH₃", "note": "Associative.", "ωB97M-V": 51.4, "PBE0-D3(BJ)": 54.6, "r²SCAN-D4": 51.4, "LC-ωPBE-D3(BJ)": 52.3, "CCSD(T)": 54.6, "ωB97M-V in C-PCM": 53.1}, {"member": "SiF₃–NHSiH₃", "note": "Associative.", "ωB97M-V": 74.9, "PBE0-D3(BJ)": 63.4, "r²SCAN-D4": 59.6, "LC-ωPBE-D3(BJ)": 70.7, "CCSD(T)": 76.0, "ωB97M-V in C-PCM": 79.5}], "agreement": {"margin": 4.0, "all methods": {"on_each_member's_sign": {"agree": 2, "disagree": 0}, "on_each_pair's_order": {"agree": 1, "disagree": 0}}, "PBE0-D3(BJ) against ωB97M-V": {"on_each_member's_sign": {"agree": 2, "disagree": 0}, "on_each_pair's_order": {"agree": 1, "disagree": 0}, "mean_difference": -4.15, "mean_absolute_difference_as_percent_of_the_mean_size": 11.6, "mean_absolute_difference_in_changes_between_members_as_percent_of_their_mean_size": 62.6}, "r²SCAN-D4 against ωB97M-V": {"on_each_member's_sign": {"agree": 2, "disagree": 0}, "on_each_pair's_order": {"agree": 1, "disagree": 0}, "mean_difference": -7.65, "mean_absolute_difference_as_percent_of_the_mean_size": 12.1, "mean_absolute_difference_in_changes_between_members_as_percent_of_their_mean_size": 65.1}, "LC-ωPBE-D3(BJ) against ωB97M-V": {"on_each_member's_sign": {"agree": 2, "disagree": 0}, "on_each_pair's_order": {"agree": 1, "disagree": 0}, "mean_difference": -1.65, "mean_absolute_difference_as_percent_of_the_mean_size": 4.0, "mean_absolute_difference_in_changes_between_members_as_percent_of_their_mean_size": 21.7}, "CCSD(T) against ωB97M-V": {"on_each_member's_sign": {"agree": 2, "disagree": 0}, "on_each_pair's_order": {"agree": 1, "disagree": 0}, "mean_difference": 2.15, "mean_absolute_difference_as_percent_of_the_mean_size": 3.4, "mean_absolute_difference_in_changes_between_members_as_percent_of_their_mean_size": 8.9}, "ωB97M-V in C-PCM against ωB97M-V": {"on_each_member's_sign": {"agree": 2, "disagree": 0}, "on_each_pair's_order": {"agree": 1, "disagree": 0}, "mean_difference": 3.15, "mean_absolute_difference_as_percent_of_the_mean_size": 5.0, "mean_absolute_difference_in_changes_between_members_as_percent_of_their_mean_size": 12.3}}}, {"quantity": "the path's highest free energy above the separate reactants at 25 °C, in kJ/mol", "methods_and_checks": ["Each cluster is a free molecule, whose name gives the bond that breaks after a dash, or as atoms 1 and 2 of its SMILES, and one step's rate isn't a film's etch rate. The functionals' values are def2-TZVPD single points by PySCF 2.15.1, in SMD water unless another continuum is named, on B3LYP-D4's structures, which a learned potential proposed, and with B3LYP-D4's vibrations. Any CCSD(T) is Psi4 1.11's DLPNO, with MP2's correction to the basis limit and ωB97M-V's solvation. The separate reactants are the cluster alone, and the etchant with its waters, each at 1 mol/L but for water, which is pure. Every method's barrier is along the path whose top is the lowest found by ωB97M-V, though it may start from a minimum beside that path, and every method's highest free energy is on that same path, which needn't be the lowest by the other methods. These calculations missed their check against measurements. ωB97M-V's barriers are 13 kJ/mol (17%) off on average for molecules in water, and order 49 of 53 clearly different pairs rightly, but its differences are about as far off as the measured ones are large. Against films' etch rates it's 27 kJ/mol (30%) off for Si, Ge and their compounds, and 44 (54%) too low for metals' oxides. It orders only 24 of 35 clear pairs of films rightly, and wrongly makes nitride faster than silica in dilute HF, and Ge slower than Si in H₂O₂.", "The continuum alone hydrates a small ion too weakly, so with few waters the separate reactants lie too high, by tens of kJ/mol where there are none, and the levels above them are too low. The barrier can still be much higher, with so little water to carry a proton or hydrate the group that leaves.", "Water's own path also runs in such a bath, so a barrier above water's doesn't mean that this etchant slows the step."], "members": [{"member": "Si(OH)₃–NHSiH₃", "ωB97M-V": 26.8, "PBE0-D3(BJ)": 27.5, "r²SCAN-D4": 20.8, "LC-ωPBE-D3(BJ)": 31.8, "CCSD(T)": 28.7, "ωB97M-V in C-PCM": 16.7}, {"member": "SiF₃–NHSiH₃", "ωB97M-V": 16.7, "PBE0-D3(BJ)": 16.0, "r²SCAN-D4": 9.5, "LC-ωPBE-D3(BJ)": 21.6, "CCSD(T)": 19.7, "ωB97M-V in C-PCM": 5.0}], "agreement": {"margin": 4.0, "all methods": {"on_each_member's_sign": {"agree": 2, "disagree": 0}, "on_each_pair's_order": {"agree": 1, "disagree": 0}}, "PBE0-D3(BJ) against ωB97M-V": {"on_each_member's_sign": {"agree": 2, "disagree": 0}, "on_each_pair's_order": {"agree": 1, "disagree": 0}, "mean_difference": 0.0, "mean_absolute_difference_as_percent_of_the_mean_size": 3.2, "mean_absolute_difference_in_changes_between_members_as_percent_of_their_mean_size": 13.9}, "r²SCAN-D4 against ωB97M-V": {"on_each_member's_sign": {"agree": 2, "disagree": 0}, "on_each_pair's_order": {"agree": 1, "disagree": 0}, "mean_difference": -6.6, "mean_absolute_difference_as_percent_of_the_mean_size": 30.3, "mean_absolute_difference_in_changes_between_members_as_percent_of_their_mean_size": 11.9}, "LC-ωPBE-D3(BJ) against ωB97M-V": {"on_each_member's_sign": {"agree": 2, "disagree": 0}, "on_each_pair's_order": {"agree": 1, "disagree": 0}, "mean_difference": 4.95, "mean_absolute_difference_as_percent_of_the_mean_size": 22.8, "mean_absolute_difference_in_changes_between_members_as_percent_of_their_mean_size": 1.0}, "CCSD(T) against ωB97M-V": {"on_each_member's_sign": {"agree": 2, "disagree": 0}, "on_each_pair's_order": {"agree": 1, "disagree": 0}, "mean_difference": 2.45, "mean_absolute_difference_as_percent_of_the_mean_size": 11.3, "mean_absolute_difference_in_changes_between_members_as_percent_of_their_mean_size": 10.9}, "ωB97M-V in C-PCM against ωB97M-V": {"on_each_member's_sign": {"agree": 2, "disagree": 0}, "on_each_pair's_order": {"agree": 1, "disagree": 0}, "mean_difference": -10.9, "mean_absolute_difference_as_percent_of_the_mean_size": 50.1, "mean_absolute_difference_in_changes_between_members_as_percent_of_their_mean_size": 15.8}}}]}